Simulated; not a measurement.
{"what": "One Ar atom of 25 eV hits amorphous SiO₂ with 4.1 Si–CH₃ per nm², along the normal, as an ion from a plasma would", "aimed_at": "a point 0.1 Å from the highest Si atom", "series": "Other records change one of the energy, the projectile, the angle, the aim and the surface.", "method": "Born–Oppenheimer dynamics on r²SCAN forces from plane-wave PAW DFT in VASP, at a cutoff of 400 eV, with the PAW files O_GW_new, Si_GW, H_GW, C_GW_new and Ar_GW, the Γ point, Gaussian smearing of 0.08 eV and no dipole correction. Our script moved the atoms by velocity Verlet, with a varying time step. The slab was relaxed in r²SCAN, to forces of 0.09 eV/Å, and starts at rest, with no thermal or zero-point motion. The Ar arrives as a neutral atom with 25 eV far from the surface, and stands for an ion that has been neutralised on its way in. The atoms at the slab's back are on weak springs, with friction and a mass of at least 16 daltons, so that they take up the shock as a deep solid would. Atoms over 6.8 Å to the side of the first contact have a weaker friction, which takes up what would have spread sideways, unless the projectile has touched them or they're off their sites. Spin-polarised states are tried as atoms come loose. They're also tried every 70 steps while a bond is broken. From 241 fs on, up to 32 more trials come every four steps while a recoil of B, C, N, O, S, Se, Mo or W that has been torn from its bonds has no moment, or has come back with a high spin (when a lower one is tried), and up to 20 of them every ten steps while a bond is broken and there's no spin. A torn recoil counts as loose. If a trial's state is lower, and the atom or group that gains the moment is loose, that gets the difference back as motion, having been pulled back by too high a state. Otherwise the difference is lost. Whatever comes clear of the slab is taken out of the cell, and its energy is corrected for the rest of its way by calculating it and the slab apart. The run ends 60 fs after the last atom had 1 eV or was on its way out, or at a limit of time or steps. It goes on for up to 510 fs after the hardest collision while a halogen, or a projectile heavier than He, is driven in and most of the energy is potential, since it may then rebound. This one first stopped at 241 fs, and was continued in case a displaced atom had been slow only at its turning point. If a bond has changed, an atom other than H is over 2 Å from its place, or the slab has gained or lost an atom, it's then relaxed with its back held, which is a sudden quench.", "surface": "The slab was cut from a glass that the learned potential PET-MAD-S 1.6 quenched from the melt, and that r²SCAN+rVV10 relaxed to zero stress. Its lower part is held, and the cut bonds there are capped with H or OH. That potential chose which silanols to condense, and annealed the top, and r²SCAN+rVV10 then chose among several forms. CH₃ took the place of every silanol's OH, and one Si bears two. This is one patch of 1.5 nm² of one glass, whose sites differ from each other and from other patches'. It has strained small rings, and hollows about 5 Å deep. Its CH₃ are crowded, so taking one off can also release strain. For this impact it was repeated sideways, to 2 times the area. The cell is Si₅₈C₁₂O₁₀₈H₄₈, over 290 Å², and 11.3 Å thick. Here only 38 atoms count as its back, and the rest are free.", "known_errors": "This is one trajectory, and no yield or mean. The first collision changes smoothly with the aim and the energy, but what leaves and what damage stays can change wholly with a shift of a few tenths of an Å, as a real surface's vibrations would bring. The surface is undamaged, where one under a plasma is soon disordered. The electrons stay in their ground state, so an ion's neutralisation energy and any heating of the electrons are left out. Along the part of its path that lies no more than 1 Å outside the slab, Lindhard and Scharff's formula puts the projectile's loss to them at 0.8 eV (3% of its energy), which is only a rough guide for so slow an atom, and ignores the slab's gap, which should lessen it. The usual cells' sizes and frictions were tested with the learned potential NEP89 and a ZBL repulsion, on 780 impacts of Ar at 25 to 75 eV on 13 surfaces, against cells of about 800 to 1,500 atoms, which for the amorphous ones were wider but no deeper. The projectile's fate was the same in 97%, and the energy that it kept differed by a mean 0.4% of the impact's. Where either cell lost an atom off its top, both lost as many in about 70%. The counts of broken bonds differed by 28% of their mean. This sort of impact hasn't been checked against measurements.", "doubts": ["Some of these results are doubtful; see the notes after them."], "depths": "Depths count down from the host's top, which is the highest atom of its own elements in the slab at rest, outside any loose molecule, and are negative above that. Bonds are judged by distance.", "first_atoms_near_the_line_of_flight_in_r²SCAN": [{"atom": "H", "depth_Å": -1.7, "off_the_line_by_Å": 1.28, "bonded_to": "1 C", "its_shortest_bond_Å": 1.1, "Bader_charge_e": 0.07}, {"atom": "C", "depth_Å": -0.78, "off_the_line_by_Å": 1.4, "bonded_to": "1 Si and 3 H", "its_shortest_bond_Å": 1.09, "Bader_charge_e": -0.89}, {"atom": "H", "depth_Å": -1.06, "off_the_line_by_Å": 1.84, "bonded_to": "1 C", "its_shortest_bond_Å": 1.1, "Bader_charge_e": 0.05}, {"atom": "Si", "depth_Å": 0.43, "off_the_line_by_Å": 0.1, "bonded_to": "1 C and 3 O", "its_shortest_bond_Å": 1.63, "Bader_charge_e": 3.09}], "outcome_in_r²SCAN": "The Ar is reflected, and keeps 3.46 eV (13.8% of its energy). Nothing else leaves within 548 fs. Once relaxed, atoms of the slab that have moved by over 1 Å: 3 C, 1 O and 9 H (the deepest began 1.2 Å beneath the host's top), of which 5 took a like atom's place (4 with no change of bonds, as when a group turns). The furthest move is 4.98 Å. Bonds between its remaining atoms that are broken: none. New ones: none. That is only a rearrangement, within 0.2 eV of the untouched slab's energy.", "the_trajectory_in_r²SCAN": {"fs": 548, "steps": 392, "the_projectile's_greatest_depth_Å": -0.88, "its_closest_approaches_Å": {"C": 2.06, "H": 1.84, "O": 1.86, "Si": 1.62}, "what_came_clear": [{"what": "Ar", "through": "the top", "clear_after_fs": 135, "kinetic_energy_far_away_eV": 3.46, "degrees_from_the_normal": 37, "turned_by_degrees": 143, "cost_of_the_rest_of_its_way_when_taken_out_eV": 0.01}], "greatest_kinetic_energy_of_one_of_the_slab's_atoms_eV": {"O": {"in_the_trajectory": 4.12, "from_a_head-on_collision_of_two_free_atoms": 20.42}, "Si": {"in_the_trajectory": 3.82, "from_a_head-on_collision_of_two_free_atoms": 24.24}, "C": {"in_the_trajectory": 3.8, "from_a_head-on_collision_of_two_free_atoms": 17.77}, "H": {"in_the_trajectory": 0.99, "from_a_head-on_collision_of_two_free_atoms": 2.4}}, "where_the_energy_is_at_the_end_eV": {"the_motion_of_all_that_left": 3.46, "the_motion_of_all_that_stayed": 5.69, "potential_energy": 4.94, "taken_up_by_friction": 12.5, "lost_by_the_total's_error": -1.59}, "some_steps": {"columns": ["fs", "the projectile's depth, Å", "its kinetic energy, eV", "its nearest atom, Å", "the slab's kinetic energy, eV", "the potential energy, eV"], "rows": [[1.2, -4.39, 25.01, "H 2.99", 0.0, -0.01], [7.1, -3.74, 24.94, "H 2.42", 0.0, 0.07], [13.0, -3.1, 24.37, "H 1.97", 0.04, 0.61], [19.1, -2.45, 22.29, "H 1.87", 0.66, 2.09], [25.5, -1.81, 18.36, "C 2.06", 2.49, 4.16], [34.3, -1.12, 7.98, "Si 1.66", 5.97, 11.06], [37.2, -0.98, 3.91, "Si 1.62", 7.96, 13.15], [54.2, -1.04, 2.38, "O 2.23", 10.88, 11.79], [70.6, -1.53, 3.41, "O 2.96", 10.37, 11.29], [85.6, -2.02, 3.44, "H 3.05", 9.91, 11.7], [116.0, -3.01, 3.45, "H 2.84", 8.99, 12.51], [130.8, -3.5, 3.46, "H 3.24", 10.74, 10.46], [171.3, null, null, null, 8.55, 11.74], [535.2, null, null, null, 5.46, 5.44]]}}, "the_hardest_collision": {"about": "The step with the greatest force on the projectile, before anything had left. Its potential energy counts from the slab at rest and the projectile far away, and is a single point in each method on r²SCAN's structures.", "fs": 37.2, "depth_Å": -0.98, "nearest_atom": "Si", "distance_Å": 1.62, "r²SCAN_force_eV_per_Å": 32.2, "the_projectile's_kinetic_energy_eV": 3.91, "potential_energy_eV": {"r²SCAN": 13.15, "r²SCAN+rVV10": 13.0, "PBEsol": 12.55, "RPBE": 13.81}, "the_methods'_spread": "1.26 eV, which is 5% of the impact's energy", "potential_energy_in_tests_eV": {"r²SCAN with more k-points": 13.15}}, "afterwards": {"about": "The slab was relaxed in r²SCAN to forces of 0.06 eV/Å, which can leave a few tenths of an eV of strain. The lasting energy is that of this slab, and of each atom or group that was taken out, relaxed and at rest, over the untouched slab's and the free projectile's. The other methods' are single points on r²SCAN's structures.", "lasting_energy_eV (negative is downhill)": {"r²SCAN": -0.02, "r²SCAN+rVV10": 0.0, "PBEsol": 0.07, "RPBE": -0.11}, "methods_on_its_sign": "too near zero to tell", "starting_places_with_no_like_atom_within_1_Å": "2 C, 1 O and 5 H", "the_furthest_moves_of_over_1_Å": ["H from -5.13 -1.22 0.05 to -1.35 1.66 -1.44", "H from -1.70 -2.71 0.37 to -5.03 0.30 0.22", "H from -1.03 -2.36 -1.23 to -3.95 -0.40 1.44", "H from -4.06 -0.67 1.36 to -2.97 2.32 -1.35", "C from -1.95 -2.43 -0.66 to -4.24 -0.44 0.39", "C from -4.31 -0.54 0.30 to -2.27 1.65 -0.86", "H from -2.51 -3.22 -1.13 to -4.68 -1.42 0.18", "H from -4.68 0.48 0.18 to -2.03 2.05 0.13", "H from -0.06 -1.28 1.70 to 1.01 -2.91 -0.31", "H from 0.58 -2.31 0.40 to 2.14 -1.69 0.33"]}, "starting_structure": {"about": "36 atoms at and beneath the first contact, relaxed in r²SCAN. All places are in Cartesian Å, with x and y from the aim, and z from the host's top. The line of flight crosses x = y = 0 at z = -0.43.", "cell": [[11.864, 12.041, 0.0], [-12.232, 12.041, 0.0], [0.0, 0.0, 25.3]], "r²SCAN_gap_on_these_k-points_eV": 6.16, "atoms": ["H -0.06 -1.28 1.70", "H -4.06 -0.67 1.36", "H -3.61 -3.10 1.21", "H 1.56 -0.99 1.06", "H -0.23 -4.85 1.04", "C 0.54 -1.29 0.78", "H 0.58 -2.31 0.40", "H -1.70 -2.71 0.37", "C -4.31 -0.54 0.30", "H -4.68 0.48 0.18", "H -5.13 -1.22 0.05", "O 0.73 1.33 0.00", "O -1.69 0.29 -0.42", "Si -0.09 -0.03 -0.43", "O 2.87 2.91 -0.53", "C -1.95 -2.43 -0.66", "H -3.12 3.70 -0.72", "H -4.33 2.42 -0.72", "Si -2.85 -0.83 -0.80", "Si 1.79 1.86 -1.09", "H -2.51 -3.22 -1.13", "H -1.03 -2.36 -1.23", "O -1.03 4.52 -1.58", "O 2.57 0.53 -1.67", "O 0.27 -0.42 -2.02", "O -0.70 -4.89 -2.05", "O 0.93 2.65 -2.21", "O -3.37 -0.74 -2.36", "Si 0.03 3.92 -2.67", "Si 1.76 -0.48 -2.69", "O 2.26 -2.04 -2.81", "Si -3.77 0.37 -3.44", "O -2.43 1.27 -3.67", "O 0.29 -3.42 -3.87", "O -0.71 3.33 -3.98", "O 1.94 0.21 -4.17"]}, "notes_on_the_results": {"doubts": ["The total energy rose by up to 1.59 eV (6% of the impact's energy)."]}, "run_times": ["r²SCAN relaxation in VASP, 2 runs (226 atoms): 3,784 to 5,189 s each on 32 vCPUs (AMD EPYC).", "single points of a free atom or molecule in VASP, in several spin states (r²SCAN) (1 atoms): 32 s on 16 vCPUs (AMD EPYC).", "a leg of a r²SCAN trajectory in VASP, 9 runs (227 atoms): 1,745 to 7,532 s each on 32 vCPUs (AMD EPYC, Intel Xeon).", "r²SCAN relaxation in VASP, after an impact, 3 runs (226 atoms): 1,149 to 11,962 s each on 32 vCPUs (AMD EPYC).", "single points in VASP (r²SCAN, r²SCAN+rVV10, PBEsol, RPBE), 3 runs (226 to 227 atoms): 953 to 1,244 s each on 32 vCPUs (AMD EPYC, Intel Xeon).", "single points of a free atom or molecule in VASP, in several spin states (r²SCAN, r²SCAN+rVV10, PBEsol, RPBE) (1 atoms): 54 s on 16 vCPUs (AMD EPYC).", "r²SCAN single point in VASP, with Bader's charges by critic2 (226 atoms): 591 s on 32 vCPUs (Intel Xeon).", "single point in VASP (r²SCAN), 2 runs (226 to 227 atoms): 1,219 to 1,659 s each on 32 vCPUs (AMD EPYC)."]}